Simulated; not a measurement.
{"step": "Ru(dmbd)(CO)* → Ru(dmbd)* + CO*", "abbreviations": {"dmbd": "2,3-dimethylbutadiene, C6H10"}, "face": "Ru(0001)", "method": "r²SCAN+rVV10 single points in two plane-wave PAW programs, our DFT code and VASP 6.6.1 (at 600 eV, mostly on its GW or hard potentials, with real-space projectors and from a rough start in RPBE), on a saddle and the minima on its two sides, as rev-vdW-DF2 made them from a learned potential's path. They share the slab of 64 atoms, the k-mesh and the smearing. Both values are without spin, so that they can be compared. rev-vdW-DF2 found no moment at the saddle, though r²SCAN may have a lower, magnetic state. The minima needn't be the lowest states of the reactants and products, and a star marks what is adsorbed. This tests the programs, and says nothing of the functional's own error.", "bonded": {"before": "Ru to 3 Ru; C to 1 Ru", "top": "Ru to 3 Ru; C to 1 Ru", "after": "Ru to 3 Ru; C to 3 Ru"}, "top_above_the_minimum_before_it_eV": {"our DFT code": 0.075, "VASP": 0.078, "difference": "0.003 eV, of values near zero"}, "top_above_the_minimum_after_it_eV": {"our DFT code": 0.003, "VASP": 0.004, "difference": "0.001 eV, of values near zero"}, "run_times": ["r²SCAN+rVV10 single point on a slab in our DFT code, with a search for lower electronic states, 3 runs (83 atoms): 139 to 142 s each on 16 vCPUs (AMD EPYC)."]}